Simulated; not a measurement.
{"material": "amorphous Si₄₉La₄₆Y₅ oxynitride with 27% N", "family": "silicate, aluminate and oxynitride glasses", "design": {"Al": 0, "Mg": 0, "Sr": 0, "La": 46, "Y": 5, "Sc": 0, "Ta": 0, "Ti": 0, "nitrogen": 27}, "nominal_atomic_percent": {"Si": 19.31, "La": 18.13, "Y": 1.97, "O": 44.23, "N": 16.36}, "method": "One small cell of this glass, which a learned potential quenched from the melt. r²SCAN in the DFT code relaxed the atoms without spin, in a cell whose volume the potential had set, and HSE06 was run on the result. A gap lies between a cell's highest filled and lowest empty levels at Γ, so tail and defect states count. The formation energy is from the elements' crystals and O₂ and N₂ molecules, with no correction. The quench is many orders of magnitude faster than any real melt's, and the glass has no hydrogen or pores, so a deposited film may be denser or lighter. This composition may crystallise, unmix or lose nitrogen when it is really melted.", "check_against_measurements": "None of these values has been checked against measurements.", "atoms_in_the_cell": {"La": 14, "N": 13, "O": 35, "Si": 16, "Y": 1}, "shows_crystalline_order": false, "formation_energy_ev_per_atom": -2.826, "r2scan_gap_ev": 3.614, "hse06_gap_ev": 4.61, "relaxation": {"converged": true, "steps": 7, "energy_change_ev": -0.126, "largest_force_left_ev_per_angstrom": 0.056}, "structure_from_the_learned_potential": {"cubic_cell_side_angstrom": 10.449, "positions_angstrom": {"La": [[2.607, 8.469, 2.065], [2.842, 1.46, 7.025], [0.666, 8.423, 6.45], [9.09, 4.429, 6.644], [6.791, 0.976, 8.664], [1.695, 4.439, 4.551], [5.163, 5.197, 7.269], [0.288, 0.596, 0.64], [2.479, 4.586, 0.533], [3.497, 8.617, 8.925], [5.196, 9.307, 5.147], [6.663, 5.854, 3.0], [6.417, 1.338, 2.228], [8.756, 4.492, 10.36]], "N": [[6.703, 7.413, 0.807], [0.566, 4.544, 9.129], [6.096, 2.673, 4.471], [8.259, 1.968, 6.424], [9.56, 1.722, 2.704], [7.721, 7.862, 4.112], [7.211, 0.173, 4.299], [0.452, 2.437, 7.305], [1.992, 2.156, 9.705], [1.233, 7.303, 8.683], [1.597, 0.418, 2.866], [4.434, 5.008, 4.0], [5.282, 4.96, 0.496]], "O": [[9.86, 10.235, 7.172], [3.419, 2.559, 3.53], [6.706, 8.122, 6.697], [4.263, 0.687, 8.854], [7.963, 9.377, 9.677], [8.016, 9.587, 1.961], [0.589, 8.831, 0.458], [1.029, 5.546, 6.586], [1.321, 6.495, 0.916], [2.237, 6.695, 4.028], [2.844, 10.306, 0.332], [0.34, 1.217, 5.171], [2.462, 9.569, 7.225], [9.045, 7.133, 6.614], [5.867, 0.776, 6.521], [3.759, 3.426, 5.952], [3.061, 5.294, 8.489], [7.662, 5.18, 8.399], [4.354, 0.116, 2.798], [6.005, 10.235, 0.467], [9.809, 9.65, 3.868], [4.086, 7.04, 5.953], [5.467, 7.012, 8.926], [9.866, 3.997, 4.435], [9.393, 6.814, 10.088], [0.738, 3.911, 2.24], [5.353, 3.251, 8.636], [7.152, 5.698, 5.504], [3.275, 0.396, 5.044], [9.716, 2.328, 9.767], [3.909, 7.31, 0.511], [8.456, 4.258, 2.241], [4.616, 7.628, 3.441], [6.902, 2.688, 0.156], [4.326, 2.381, 0.507]], "Si": [[7.128, 9.061, 0.64], [8.183, 9.408, 3.631], [0.094, 0.698, 3.652], [4.58, 3.382, 4.511], [3.373, 1.247, 10.122], [7.681, 7.263, 5.684], [0.471, 7.343, 10.239], [1.494, 5.659, 8.174], [3.843, 6.551, 4.41], [5.358, 6.632, 0.104], [9.731, 3.416, 2.887], [3.11, 0.895, 3.501], [0.618, 2.844, 8.928], [9.844, 1.295, 6.572], [6.938, 1.469, 5.416], [5.485, 3.442, 10.24]], "Y": [[7.772, 7.418, 8.652]]}}, "structure_relaxed_by_dft": {"cubic_cell_side_angstrom": 10.449, "positions_angstrom": {"La": [[2.607, 8.457, 2.069], [2.852, 1.468, 7.04], [0.633, 8.471, 6.44], [9.092, 4.443, 6.635], [6.797, 0.973, 8.692], [1.702, 4.443, 4.541], [5.177, 5.215, 7.278], [0.364, 0.657, 0.642], [2.507, 4.617, 0.524], [3.443, 8.582, 8.93], [5.198, 9.31, 5.14], [6.672, 5.844, 3.001], [6.407, 1.321, 2.248], [8.798, 4.524, 10.393]], "N": [[6.692, 7.395, 0.836], [0.579, 4.571, 9.127], [6.087, 2.664, 4.47], [8.273, 1.992, 6.414], [9.581, 1.713, 2.716], [7.695, 7.872, 4.123], [7.214, 0.185, 4.315], [0.456, 2.458, 7.3], [2.005, 2.177, 9.681], [1.2, 7.326, 8.647], [1.607, 0.384, 2.911], [4.428, 4.995, 3.946], [5.316, 4.947, 0.476]], "O": [[9.819, 10.25, 7.214], [3.421, 2.532, 3.519], [6.689, 8.086, 6.707], [4.248, 0.675, 8.85], [7.937, 9.355, 9.706], [7.939, 9.604, 1.975], [0.625, 8.857, 0.416], [1.05, 5.542, 6.572], [1.309, 6.508, 0.89], [2.254, 6.713, 3.971], [2.842, 10.358, 0.371], [0.346, 1.147, 5.201], [2.459, 9.56, 7.227], [9.034, 7.113, 6.602], [5.867, 0.802, 6.537], [3.735, 3.433, 5.93], [3.06, 5.367, 8.503], [7.674, 5.177, 8.41], [4.358, 0.073, 2.842], [5.96, 10.215, 0.457], [9.802, 9.631, 3.838], [4.089, 6.994, 5.916], [5.467, 7.022, 8.939], [9.896, 3.971, 4.44], [9.393, 6.828, 10.096], [0.729, 3.896, 2.204], [5.352, 3.243, 8.629], [7.13, 5.701, 5.5], [3.287, 0.388, 5.07], [9.737, 2.347, 9.773], [3.895, 7.241, 0.521], [8.445, 4.24, 2.28], [4.628, 7.633, 3.428], [6.911, 2.655, 0.145], [4.344, 2.383, 0.498]], "Si": [[7.085, 9.048, 0.648], [8.17, 9.412, 3.629], [0.097, 0.679, 3.669], [4.571, 3.375, 4.495], [3.39, 1.266, 10.118], [7.668, 7.254, 5.686], [0.464, 7.368, 10.219], [1.487, 5.684, 8.157], [3.853, 6.547, 4.367], [5.366, 6.617, 0.107], [9.738, 3.406, 2.892], [3.118, 0.873, 3.53], [0.617, 2.873, 8.917], [9.848, 1.305, 6.587], [6.939, 1.488, 5.432], [5.511, 3.431, 10.228]], "Y": [[7.792, 7.418, 8.64]]}}, "run_times": ["a learned potential's quench at 7 K/ps in LAMMPS, 4 melts to a run, 4 runs (401 atoms): 3,003 to 3,776 s each on 4 vCPUs (AMD EPYC).", "a learned potential's quench of 6 small cells in LAMMPS (81 atoms): 211 s on 4 vCPUs (AMD EPYC).", "r²SCAN relaxation, 6 runs (79 to 81 atoms): 29 to 181 s each on 16 vCPUs (AMD EPYC, Intel Xeon).", "r²SCAN single point, 6 runs (79 to 81 atoms): 7 to 12 s each on 16 vCPUs (AMD EPYC).", "HSE06 single point, 6 runs (79 to 81 atoms): 15 to 36 s each on 16 vCPUs (AMD EPYC)."]}